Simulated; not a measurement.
{"series": "Adsorption of the compounds MF6 on bare bixbyite In₂O₃(111)", "what_changes": "the central atom M", "about": "These values are gathered from the members' own records, and the series may have further members that aren't given here. A pair of members is compared in the methods that have both. The methods disagree on it if two put it in opposite orders, each by more than any stated margin, and it's otherwise too close to tell if one is within that margin. Signs are counted likewise. A percentage is null where the mean size is within the margin. Agreement between methods doesn't show that they're right.", "quantities": [{"quantity": "adsorption energy, in eV", "methods_and_checks": ["Plane-wave PAW DFT, with one adsorbate in a periodic slab's cell. A learned potential proposed the poses, r²SCAN+rVV10 relaxed the best, and the other functionals took its lowest structure, which they relaxed again on metals and left as it was elsewhere, so another form may be lower in them. Each value is for the lowest structure found in which the adsorbate stays whole, counted from the clean slab and the free adsorbate, and is negative for binding. A member that reacted in every start, or in effect in its lowest structure, is missing. Reactions weren't searched for and no barrier was calculated, so a member with no remark on a lower product may be only metastable too. Members can also differ in their cell, as each one's coverage shows, and unlike surfaces in their slab's thickness and in how fully they're ended."], "members": [{"member": "SF6", "note": "0.6 per nm²; no bond to the surface; its class is unchecked against measurements", "r²SCAN+rVV10": -0.44, "rev-vdW-DF2": -0.26, "RPBE-D3": -0.26, "HSE06-D3": -0.36, "ωB97M-V": -0.42}, {"member": "MoF6", "note": "0.6 per nm²; Mo bonded to the surface's O at 1.82 Å, with 1 Mo–F bond much stretched, with 1 In–O bond of the slab opened; the search also met a lower product of a reaction, at -3.91 eV in r²SCAN+rVV10; its class is unchecked against measurements; its own record has a doubt", "r²SCAN+rVV10": -2.13, "rev-vdW-DF2": -1.43, "RPBE-D3": -1.17, "HSE06-D3": -2.1, "ωB97M-V": -2.21}, {"member": "WF6", "note": "0.6 per nm²; W bonded to the surface's O at 1.86 Å; the search also met a lower product of a reaction, at -3.32 eV in r²SCAN+rVV10; its class is unchecked against measurements", "r²SCAN+rVV10": -2.04, "rev-vdW-DF2": -1.34, "RPBE-D3": -0.97, "HSE06-D3": -2.01, "ωB97M-V": -2.13}], "agreement": {"margin": 0.05, "all methods": {"on_each_member's_sign": {"agree": 3, "disagree": 0}, "on_each_pair's_order": {"agree": 3, "disagree": 0}}, "rev-vdW-DF2 against r²SCAN+rVV10": {"on_each_member's_sign": {"agree": 3, "disagree": 0}, "on_each_pair's_order": {"agree": 3, "disagree": 0}, "mean_difference": 0.527, "mean_absolute_difference_as_percent_of_the_mean_size": 34.3, "mean_absolute_difference_in_changes_between_members_as_percent_of_their_mean_size": 30.8}, "RPBE-D3 against r²SCAN+rVV10": {"on_each_member's_sign": {"agree": 3, "disagree": 0}, "on_each_pair's_order": {"agree": 3, "disagree": 0}, "mean_difference": 0.737, "mean_absolute_difference_as_percent_of_the_mean_size": 47.9, "mean_absolute_difference_in_changes_between_members_as_percent_of_their_mean_size": 52.7}, "HSE06-D3 against r²SCAN+rVV10": {"on_each_member's_sign": {"agree": 3, "disagree": 0}, "on_each_pair's_order": {"agree": 3, "disagree": 0}, "mean_difference": 0.0467, "mean_absolute_difference_as_percent_of_the_mean_size": 3.0, "mean_absolute_difference_in_changes_between_members_as_percent_of_their_mean_size": 3.0}, "ωB97M-V against r²SCAN+rVV10": {"on_each_member's_sign": {"agree": 3, "disagree": 0}, "on_each_pair's_order": {"agree": 3, "disagree": 0}, "mean_difference": -0.05, "mean_absolute_difference_as_percent_of_the_mean_size": 4.1, "mean_absolute_difference_in_changes_between_members_as_percent_of_their_mean_size": 6.5}}}]}